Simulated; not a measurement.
{"film": "amorphous In–Zn oxide (In:Zn = 5:1)", "defect": "two H in an oxygen vacancy", "series": "Pairs of H in oxygen vacancies in amorphous In–Zn oxide (In:Zn = 5:1), from site to site", "method": "Plane-wave PAW DFT in our DFT code, at the one k-point (¼, ¼, ¼) and at the film's own fixed lattice. r²SCAN found the structures, with the middle of a smooth cutoff at 330 eV in the searches and then at 540 eV. HSE06, DD-PBE0 and HISS are single points at those structures, at 510 eV. DD-PBE0 has 1/ε∞ = 0.244 of exact exchange, by the film's calculated ε∞, and HISS is a double range-separated hybrid. An even number of electrons was relaxed without spin, and then tested for a lower magnetic state in r²SCAN, but in the hybrids only at saddles with a narrow gap. \"HSE06, relaxed\" is no single point, but has each structure converged again in HSE06. At each charge DFT relaxed starting structures about the site, and for a full shell that stayed there a learned potential proposed more. The lowest form at the site was taken, which needn't be the lowest in the cell. Where hops were searched, it then settled, step by step, into any lower minimum that it reaches with its electrons kept, either over less than 0.2 eV or, if that minimum is no hop away, by a way no higher than its lowest hop. Values are for the settled form unless they say otherwise. At charge 0 only forms with both H on metals were searched, and others may lie lower. At +2, which was searched less widely, the pair is H₂, or one H on metal with a hydroxyl near it. A hop moves an O or H by over 1.5 Å to another site, or changes what an H is bonded to. It keeps any trapped electrons at every minimum and saddle on its way, and in r²SCAN has a barrier back of at least 0.15 eV. Its barrier is r²SCAN's highest saddle over the start, with no zero-point energy or correction for images. Where it has several, those within 0.1 eV of that one were tested too, and some lower ones, as where its prefactor is large. Its rate adds the waiting time over any of them that lengthens the wait by a quarter or more in some method. An untested one may still be the slowest. A rate is along that one way, and counts no time in any minimum but the start. A hop's end may fall further. A single hop may be undone, so these aren't the activation energies of diffusion. Climbing-image nudged elastic bands (NEBs) ran towards the likeliest neighbouring minima. A saddle was sought at each hump, and any that converged was relaxed down both sides, until saddles, or NEBs with no hump, joined the two ends, or a few rounds had run. The lowest hops found are given, with each sort of end in turn. Rates are from harmonic transition-state theory with quantum modes and no thermal expansion, times Skodje and Truhlar's tunnelling factor for a parabolic barrier. A prefactor is one saddle's rate divided by exp(−barrier/kT), so it includes the zero-point energy, which the barrier leaves out. Every method's rate has r²SCAN's prefactor, in which any other mode within 15 cm⁻¹ of zero counts as 15. The modes are the whole cell's, at the lower cutoff. Structures and charges are r²SCAN's. In, Ga and Zn count as bonded to O within 2.65, 2.35 and 2.5 Å, and to H within 2.45, 2.2 and 2.25. A bond to O is broken or made if it passes that by 0.15 Å on both sides. Coordinates are in Å from the O, the vacant site, the H or the middle of two H.", "film's_making": "The film is modelled by 7 cubic, periodic and stoichiometric cells of 174 atoms, with no surface and no hydrogen of their own. A learned potential cooled each from a melt, at 30 K/ps from 1,900 to 700 K, at no pressure. Most compositions were cooled more slowly, but those like this one then tend to crystallise. 1 more of this film's cells was dropped for beginning to crystallise. r²SCAN relaxed the cells to zero pressure, though a cube keeps a shear stress of about 1 GPa, and aged them: it put a vacancy (neutral, and +2) or a proton at each O, or a hydride beside each metal atom, relaxed, undid that and relaxed again, and kept any form that was over 0.04 eV lower with no O–O or metal–metal bond. A wider search can still find lower ones. A sputtered or ALD film isn't made so, and its structure may differ.", "known_errors": "At 34 sites r²SCAN's search was repeated with twice the effort and another seed. Of their 50 lowest barriers, 37 stayed within 0.05 eV. The rest moved by a median of 24%, and three several-fold, mostly as the defect began in another form. At the full cutoff and with opposite finite differences, 12 hops' r²SCAN prefactors moved by 0.08 of a decade (root mean square; 20%), but the harmonic approximation itself wasn't tested. Converged again in cells eight times as large, in r²SCAN at the lower cutoff, 61 barriers moved by 0.10 eV (root mean square; 12% of their mean), and most where the defect rearranges the film widely. Nine more had saddles whose filled level lay over r²SCAN's conduction edge or within 0.3 eV of it, and at least four of those ionised. Even with their electrons kept at the defect, the nine fell by 25% on average (17% in HSE06 at those structures), and two by over 75%. At the same structures, 31 r²SCAN barriers differed in VASP by 0.05 eV (root mean square; 6%). Against the RPA at the same structures, 36 barriers of defects with H were on average 12% lower in r²SCAN, and 7 to 8% in HSE06 and DD-PBE0, while HISS's scattered by 12%. For 24 of bare vacancies, the root mean square difference was 5% in HSE06 and DD-PBE0, 10% in r²SCAN and 14% in HISS.", "lab_check": "We found no measured barrier or rate that is known to be this defect's, so these values are unchecked. Models of films' anneals and transistors' drift that were built on like calculations have missed their tests against measurements.", "cell": {"atoms": "In60 Zn12 O102", "side_Å": 13.25, "film's_density_g/cm³": 6.63}, "site": "cell 4, site 76 (In3), an O that was chosen at random, apart from its cell's others", "charges": [{"charge": "0", "start": {"vacant_O_site_in_the_perfect_film": {"its_metals_(and_how_many_O_each_has)": "In at 2.04 Å (5 O), In at 2.11 Å (6 O), In at 2.15 Å (6 O)", "Bader_charge_e": -1.28, "electron's_potential_energy_over_the_mean_at_O_eV": 0.48}, "hydrogen_is": "two H on metals", "hydrogen": [{"nearest_O_Å": 2.663, "its_metals": "In at 1.75 Å (4 O), In at 2.38 Å (5 O)", "other_H_Å": 2.521, "Bader_charge_e": -0.41}, {"nearest_O_Å": 2.444, "its_metals": "In at 1.80 Å (5 O), In at 2.00 Å (5 O)", "other_H_Å": 2.521, "Bader_charge_e": -0.43}]}, "search": "61 relaxations at neighbouring places, 18 NEBs and 23 saddles", "ionising": "It can give electrons to the conduction band, as it becomes H₂. In r²SCAN the lowest such way found has its top 0.54 eV over the start. That is only an upper bound, and has no rate, since the band lies well over its true edge at this k-point.", "hops": [{"hop": "H moves among the metals", "saddles_on_the_way": 1, "H_moves_Å": [0.05, 3.0], "film's_change": {"furthest_move": "O by 1.17 Å", "move_over_0.5_Å": "2 O", "bonds_broken": "1 In–O and 1 Zn–O", "bonds_made": "2 In–O"}, "saddle": {"its_unstable_mode_moves_most": "H", "hydrogen": [{"nearest_O_Å": 2.684, "its_metals": "In at 1.76 Å (4 O), In at 2.44 Å (5 O)", "other_H_Å": 3.642, "Bader_charge_e": -0.4}, {"nearest_O_Å": 2.356, "its_metals": "In at 1.94 Å (5 O), In at 2.01 Å (5 O)", "other_H_Å": 3.642, "Bader_charge_e": -0.45}], "atoms_within_3.5_Å_of_the_moving_H_xyz": "H 0.00 0.00 0.00; In 1.33 1.27 -0.60; In -0.31 -0.37 1.95; O 1.45 1.09 1.50; O 1.46 -0.58 -1.78; O -2.21 -0.03 0.93; O -0.54 -2.31 0.92; In 0.89 -2.31 -0.79; O -0.42 1.88 -1.92; In -0.44 -0.04 -2.79; O -1.06 -1.81 -1.90; In -2.43 -1.90 -0.14", "imaginary_wavenumber_cm⁻¹": 106}, "end": {"hydrogen_is": "two H on metals", "hydrogen": [{"nearest_O_Å": 2.671, "its_metals": "In at 1.77 Å (4 O), In at 2.37 Å (5 O)", "other_H_Å": 4.644, "Bader_charge_e": -0.42}, {"nearest_O_Å": 2.314, "its_metals": "In at 1.81 Å (4 O), In at 2.34 Å (5 O)", "other_H_Å": 4.644, "Bader_charge_e": -0.43}]}, "end_over_the_start_eV": {"r²SCAN": 0.08, "HSE06": 0.03, "DD-PBE0": 0.03, "HISS": 0.02, "HSE06, relaxed": 0.01}, "barrier_eV": {"r²SCAN": 0.43, "HSE06": 0.37, "DD-PBE0": 0.37, "HISS": 0.39, "HSE06, relaxed": 0.38}, "barrier's_range_across_methods": {"eV": 0.06, "percent_of_their_mean": 15}, "zero-point_change_eV": -0.01, "rates": {"100 °C": {"prefactor_THz": 2.7, "log10_of_the_rate_per_second": {"r²SCAN": 6.6, "HSE06": 7.4, "DD-PBE0": 7.4, "HISS": 7.2, "HSE06, relaxed": 7.4}, "range_in_decades": 0.8, "H's_rate_over_D's": 1.2}, "250 °C": {"prefactor_THz": 2.4, "log10_of_the_rate_per_second": {"r²SCAN": 8.3, "HSE06": 8.8, "DD-PBE0": 8.8, "HISS": 8.7, "HSE06, relaxed": 8.8}, "range_in_decades": 0.6, "H's_rate_over_D's": 1.2}, "400 °C": {"prefactor_THz": 2.3, "log10_of_the_rate_per_second": {"r²SCAN": 9.2, "HSE06": 9.6, "DD-PBE0": 9.6, "HISS": 9.5, "HSE06, relaxed": 9.6}, "range_in_decades": 0.4, "H's_rate_over_D's": 1.1}}}, {"hop": "H moves among the metals", "saddles_on_the_way": 3, "H_moves_Å": [3.06, 2.56], "film's_change": {"furthest_move": "O by 0.95 Å", "move_over_0.5_Å": "1 O", "bonds_made": "1 In–O and 1 Zn–O"}, "saddle": {"its_unstable_mode_moves_most": "H", "hydrogen": [{"nearest_O_Å": 2.445, "its_metals": "In at 1.86 Å (4 O), In at 2.43 Å (4 O)", "other_H_Å": 2.467, "Bader_charge_e": -0.4}, {"nearest_O_Å": 2.573, "its_metals": "In at 2.02 Å (4 O), In at 2.07 Å (5 O)", "other_H_Å": 2.467, "Bader_charge_e": -0.49}], "atoms_within_3.5_Å_of_the_moving_H_xyz": "H 0.00 0.00 0.00; In -0.19 -1.40 1.21; In 0.71 0.65 -2.24; O 1.76 -0.91 -1.44; H -2.03 -0.57 1.28; O 1.86 -1.05 1.82; O -0.39 1.95 2.01; O -1.60 -1.66 -1.73; Zn 2.86 -0.53 0.19; In 1.38 1.01 2.50; O -1.56 2.62 -0.77; O 2.69 1.41 0.86; O 0.24 -3.18 -0.06; In 0.49 -2.45 -2.03; Zn -0.44 3.24 0.69; In -1.93 0.87 2.77", "imaginary_wavenumber_cm⁻¹": 116}, "end": {"hydrogen_is": "two H on metals", "hydrogen": [{"nearest_O_Å": 2.016, "its_metals": "In at 1.70 Å (3 O)", "other_H_Å": 3.066, "Bader_charge_e": -0.24}, {"nearest_O_Å": 2.661, "its_metals": "In at 1.76 Å (4 O), In at 2.44 Å (5 O)", "other_H_Å": 3.066, "Bader_charge_e": -0.41}]}, "end_over_the_start_eV": {"r²SCAN": -0.55, "HSE06": -0.68, "DD-PBE0": -0.68, "HISS": -0.82, "HSE06, relaxed": -0.67}, "barrier_eV": {"r²SCAN": 0.55, "HSE06": 0.54, "DD-PBE0": 0.55, "HISS": 0.55, "HSE06, relaxed": 0.55}, "barrier's_range_across_methods": {"eV": 0.01, "percent_of_their_mean": 1}, "zero-point_change_eV": -0.05, "rates": {"100 °C": {"prefactor_THz": 12.0, "log10_of_the_rate_per_second": {"r²SCAN": 5.7, "HSE06": 5.7, "DD-PBE0": 5.7, "HISS": 5.6, "HSE06, relaxed": 5.6}, "range_in_decades": 0.1, "H's_rate_over_D's": 1.8}, "250 °C": {"prefactor_THz": 7.8, "log10_of_the_rate_per_second": {"r²SCAN": 7.6, "HSE06": 7.6, "DD-PBE0": 7.6, "HISS": 7.6, "HSE06, relaxed": 7.6}, "range_in_decades": 0.1, "H's_rate_over_D's": 1.4}, "400 °C": {"prefactor_THz": 6.3, "log10_of_the_rate_per_second": {"r²SCAN": 8.7, "HSE06": 8.7, "DD-PBE0": 8.7, "HISS": 8.7, "HSE06, relaxed": 8.7}, "range_in_decades": 0.1, "H's_rate_over_D's": 1.3}}}, {"hop": "H moves among the metals", "saddles_on_the_way": 3, "H_moves_Å": [0.04, 4.31], "film's_change": {"furthest_move": "O by 0.94 Å", "move_over_0.5_Å": "3 O", "bonds_broken": "1 In–O and 1 Zn–O", "bonds_made": "2 In–O and 1 Zn–O"}, "saddle": {"its_unstable_mode_moves_most": "H", "hydrogen": [{"nearest_O_Å": 2.816, "its_metals": "In at 1.75 Å (4 O), In at 2.33 Å (5 O)", "other_H_Å": 2.26, "Bader_charge_e": -0.41}, {"nearest_O_Å": 2.185, "its_metals": "In at 1.79 Å (5 O), In at 1.98 Å (5 O), Zn at 2.07 Å (4 O)", "other_H_Å": 2.26, "Bader_charge_e": -0.4}], "atoms_within_3.5_Å_of_the_moving_H_xyz": "H 0.00 0.00 0.00; In -1.40 0.47 -1.01; In 0.00 -0.65 1.87; Zn 1.48 1.42 -0.26; O 1.69 0.41 1.32; H 0.39 -2.22 0.19; O 0.79 0.63 -2.02; O -2.12 0.14 1.01; O -1.62 -1.37 -2.06; O -1.58 2.67 -0.48; O 1.17 3.18 0.73", "imaginary_wavenumber_cm⁻¹": 195}, "end": {"hydrogen_is": "two H on metals", "hydrogen": [{"nearest_O_Å": 2.673, "its_metals": "In at 1.78 Å (4 O), In at 2.37 Å (5 O)", "other_H_Å": 4.134, "Bader_charge_e": -0.42}, {"nearest_O_Å": 2.176, "its_metals": "Zn at 1.73 Å (4 O), In at 1.77 Å (4 O)", "other_H_Å": 4.134, "Bader_charge_e": -0.37}]}, "end_over_the_start_eV": {"r²SCAN": 0.21, "HSE06": 0.2, "DD-PBE0": 0.2, "HISS": 0.23}, "barrier_eV": {"r²SCAN": 0.65, "HSE06": 0.69, "DD-PBE0": 0.69, "HISS": 0.82, "HSE06, relaxed": 0.7}, "barrier's_range_across_methods": {"eV": 0.17, "percent_of_their_mean": 24}, "zero-point_change_eV": -0.05, "rates": {"100 °C": {"prefactor_THz": 44.0, "log10_of_the_rate_per_second": {"r²SCAN": 4.9, "HSE06": 4.3, "DD-PBE0": 4.3, "HISS": 2.6, "HSE06, relaxed": 4.2}, "range_in_decades": 2.3, "H's_rate_over_D's": 1.2}, "250 °C": {"prefactor_THz": 40.0, "log10_of_the_rate_per_second": {"r²SCAN": 7.4, "HSE06": 7.0, "DD-PBE0": 7.0, "HISS": 5.7, "HSE06, relaxed": 6.9}, "range_in_decades": 1.6, "H's_rate_over_D's": 1.2}, "400 °C": {"prefactor_THz": 38.0, "log10_of_the_rate_per_second": {"r²SCAN": 8.7, "HSE06": 8.4, "DD-PBE0": 8.4, "HISS": 7.5, "HSE06, relaxed": 8.4}, "range_in_decades": 1.3, "H's_rate_over_D's": 1.2}}, "notes": ["At the end, relaxing in HSE06 led to another structure, with a move of 1.1 Å, so that has no value."]}]}], "note_on_the_runs": "A run of rough relaxations has up to four, with the time of all and the steps of the longest.", "run_times": ["rough r²SCAN relaxations of a search, in our DFT code, 16 runs (175 atoms): 359 to 835 s each on 8 vCPUs (AMD EPYC).", "rough r²SCAN bands, with their saddles and descents, in our DFT code, 18 runs (175 atoms): 166 to 2,800 s each on 8 vCPUs (AMD EPYC, Intel Xeon).", "r²SCAN saddle search and single point, in our DFT code, 4 runs (175 atoms): 193 to 504 s each on 8 vCPUs (AMD EPYC).", "single points in HSE06, DD-PBE0, HISS, with the search for lower states, in our DFT code, 6 runs (175 atoms): 38 to 95 s each on one H200.", "HSE06 saddle search and single point, in our DFT code, 2 runs (175 atoms): 28 to 30 s each on one H200.", "r²SCAN relaxation and single point, in our DFT code, 3 runs (175 atoms): 151 to 193 s each on 8 vCPUs (AMD EPYC).", "HSE06 relaxation and single point, in our DFT code, 3 runs (175 atoms): 21 to 25 s each on one H200.", "the whole cell's rough r²SCAN force constants, by finite differences, in our DFT code, 4 runs (175 atoms): 193 to 206 s each on one H200.", "HSE06 saddle search and single point, in our DFT code (175 atoms): 32 s on one H100."]}